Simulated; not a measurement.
{"formula": "BaZnSiS4", "space_group": "Fdd2", "property": "Bader charges", "method": {"name": "r²SCAN+rVV10, with Bader's analysis of the density", "program": "our DFT code", "known_error": "In our tests on over 100 crystals, our DFT code's and VASP's mean charges of an element differed by 0.01 e in the median, and by about 0.3 e at most, in perchlorates, where our DFT code's match a calculation with all the electrons."}, "notes": ["A Bader charge is not an oxidation state: in a salt it's usually smaller, and in an alloy it also counts how the atoms share the space.", "Our own script averages the atoms' charges, and gives any maximum of the density on a bond between two like atoms of a non-metal or metalloid to those atoms.", "The remaining notes are on the crystal's structure and ground state.", "The gap in r²SCAN+rVV10 is typically 20 to 30% too narrow, by our tests."], "values": {"mean_charges_e": {"Ba": 1.54, "Zn": 0.96, "Si": 2.7, "S": -1.3}, "mean_basin_volumes_Å3": {"Ba": 26.6, "Zn": 13.5, "Si": 5.7, "S": 31.0}}, "structure": {"cell": {"a": 20.866, "b": 21.753, "c": 12.105}, "sites": [["Ba", "8a", 0, 0, 0], ["Ba", "8a", 0, 0, 0.4939], ["Ba", "16b", 0.0021, 0.2493, 0.997], ["Zn", "16b", 0.0757, 0.3746, 0.2889], ["Zn", "16b", 0.111, 0.3757, 0.7547], ["Si", "16b", 0.0686, 0.125, 0.2087], ["Si", "16b", 0.1101, 0.1252, 0.7495], ["S", "16b", 0.0254, 0.375, 0.6371], ["S", "16b", 0.0308, 0.1244, 0.8588], ["S", "16b", 0.0517, 0.126, 0.3809], ["S", "16b", 0.0569, 0.3752, 0.1037], ["S", "16b", 0.1172, 0.2023, 0.6407], ["S", "16b", 0.1176, 0.0488, 0.6393], ["S", "16b", 0.1188, 0.0478, 0.1425], ["S", "16b", 0.1192, 0.2015, 0.141]], "relaxed_in": "r²SCAN+rVV10", "starting_structure": "a guess, made by putting other elements into another crystal's structure, and relaxing or resizing it with learned potentials"}, "ground_state": {"method": "r²SCAN+rVV10", "program": "our DFT code", "energy_above_hull_meV_per_atom": 3, "magnetic_order": "none"}, "run_times": {"this_property": ["Our DFT code, r²SCAN+rVV10 single point with Bader charges (56 atoms, 3×3×3 k-mesh): 85 s on 16 vCPUs (AMD EPYC)."]}}